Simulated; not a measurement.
{"material": "P6/mmm LaGa₂(10-12) on Fm-3m PbSe(100)", "family": "metals on semiconductors and insulators", "design": {"substrate": "PbSe", "film": "LaGa2", "fit": 1}, "method": "One abrupt interface between two stoichiometric slabs in vacuum, at 0 K, with the film strained to the substrate. Indices are on the axes of each space group's standard setting. Each crystal was relaxed beforehand in r²SCAN+rVV10 in VASP. The learned potential PET-MAD ranked its faces and endings, and with D3 chose the arrangement, and but for magnetic metals and some other magnets set the film's thinning and inner displacements and each slab's far face, which DFT holds as they are. r²SCAN+rVV10 in our DFT code (PAW, 480 eV, dipole correction) relaxed up to 6 Å on each side of the interface, and the same atoms of each slab alone, for up to three pairs of endings. The values are those of the pair with the highest work of separation less the cost of its two cuts, which is the potential's less what the bare slabs gain in DFT. Band edges are those of the unstrained bulk crystals in HSE06, plus any spin–orbit shift, lined up by the atoms' potentials in each slab's middle, and followed to the interface along any field there. The spin–orbit shifts of PbSe are HSE06's own, on that build. They're how far the whole zone's edges move, against the mean potential, when the coupling is turned on.", "check_against_measurements": {"summary": "The barriers were compared with published measurements on 249 pairs, whatever face was measured and with a pair's two barriers related by its measured gap, and were 0.45 eV off for electrons and 0.53 for holes (root mean square), with the largest misses on wide gaps. Their differences between two substrates under one metal beat predicting none, though for electrons only narrowly without the gaps of over 5 eV, but those between two metals on one substrate didn't: they were 0.44 eV off against 0.38, though 70% of those measured at 0.2 eV or more had the right sign. The works were compared with those of 62 pairs, mostly from liquid drops on ceramics or glass and then raised by 28% (the median by which the solid metals' calculated surface energies exceed their liquids' measured surface tensions), and were 0.76 J/m² too high on average, most of all on nitrides, SiC and diamond, and their differences were worse than predicting none (1.04 against 0.54 J/m²). The dipole is unchecked. Where two metals' barriers were calculated to differ by 0.65 eV or more, the measured difference was typically a third of that, so a ranking of metals is the calculation's, and may not hold in real contacts. The 25 electron barriers that were calculated at 0.6 eV or less, with 1.5 eV or more for holes, were 0.5 eV too low on average. About a fifth of the library was added after this comparison: most of its magnets, ordered alloys and semimetals, every crystal of over 24 atoms, and those with Pr, Nd or a noble gas. Eleven electron barriers with those metals, seven of them Cr's, were then 0.77 eV off, or 0.43 without Cr on BN, which was 2.2 eV too low. Three more were stopped unfinished.", "properties": {"electron barrier": {"bar": "missed, with an error in a change of substrate of 0.63 eV, against a bar of 0.40 and 1.31 for predicting no change", "least_change_taken_as_resolved": "0.65 eV"}, "hole barrier": {"bar": "missed, with an error in a change of substrate of 0.80 eV, against a bar of 0.40 and 1.71 for predicting no change", "least_change_taken_as_resolved": "0.8 eV"}}, "failed": {"a barrier's change between two metals on one substrate": "an error of 0.44 eV, against a bar of 0.40 and 0.38 for predicting no change", "work of separation": "an error in a change of 1.04 J/m², against a bar of 0.45 and 0.54 for predicting no change"}}, "known_limit": "Against measurements of liquid metals on crystals with a gap, this method's works of separation did worse than predicting no change. They are those of ideal, clean faces, and can be many times the measured ones, above all on diamond, SiC and nitrides. Our DFT code often warns that a k-mesh, which is shifted off Γ, lacks the crystal's symmetry. For 107 bulk crystals with that warning, the HSE06 gaps were within 0.1 eV of VASP's. Its effect on the slabs is untested.", "warnings": ["Nothing tests how far the two crystals would react in time, or whether this interface could be grown. Other faces, endings or oxygen contents can give very different values."], "caution": "Some of these results are doubtful; see the notes after them.", "substrate": {"formula": "PbSe", "space_group": "Fm-3m", "lattice_lengths_A": [6.145, 6.145, 6.145], "face": "(100)", "cells_in_the_ending": 1, "outer_planes_before_relaxing": "PbSe, PbSe at 3.1 Å", "on_the_relaxed_bare_face": "each element's outermost atom lies at a depth of 0.0 Å for Se and 0.0 Å for Pb", "hse06_gap_eV": 0.15, "r2scan_rvv10_gap_without_spin_orbit_coupling_eV": 0.57, "spin_orbit_coupling_included": true, "bare_ionisation_energy_eV": 4.46, "bare_electron_affinity_eV": 4.3}, "film": {"formula": "LaGa2", "space_group": "P6/mmm", "lattice_lengths_A": [4.283, 4.283, 4.457], "face": "(10-12)", "cells_in_the_ending": 1, "outer_planes_before_relaxing": "La, Ga at 0.6 Å, Ga at 1.3 Å, La at 1.9 Å", "on_the_relaxed_bare_face": "each element's outermost atom lies at a depth of 0.0 Å for La and 0.6 Å for Ga", "note": "The lattice lengths are the unstrained crystal's, and the bare levels the strained film's.", "bare_work_function_eV": 2.64}, "fit": "1 cell of LaGa₂(10-12) on 2 of PbSe(100), with [1-210] along [011], in 37.8 Å² and 53 atoms; the film is strained by +1.5% and +0.4% in the plane and −0.7% along its normal", "values": {"electron_barrier_eV": null, "hole_barrier_eV": null, "work_of_separation_J_per_m2": 1.59, "shortest_distance_across_A": 2.77, "interface_dipole_eV": null}, "standard_errors": {"electron_barrier_eV": null, "hole_barrier_eV": null, "interface_dipole_eV": null}, "definitions": {"electron_barrier_eV": "The substrate's conduction edge less the Fermi level.", "hole_barrier_eV": "The Fermi level less the substrate's valence edge.", "work_of_separation_J_per_m2": "The energy to part the interface into two relaxed slabs, with the film still strained.", "shortest_distance_across_A": "The shortest distance between an atom of the substrate and one of the film.", "interface_dipole_eV": "How far joining raises the film's levels against the substrate's, from where a common vacuum level puts them.", "standard_errors": "Rough allowances for tied endings, a field in a slab, charge in r²SCAN's bands or a semimetal's gap on the k-mesh. They aren't statistical, and leave out the method's own error."}, "search": ["the learned potential PET-MAD, with D3's dispersion, relaxed 32 placings of 2 pairs of endings, and has a work of separation of 1.57 J/m² for this one", "PbSe ends, before relaxing and in one cell of its face, in PbSe, PbSe at 3.1 Å", "LaGa₂ ends, before relaxing and in one cell of its face, in La, Ga at 0.6 Å, Ga at 1.3 Å, La at 1.9 Å"], "other_endings": null, "bonding": "shortest distance across 2.77 Å (Ga–Pb, the film's atom first); contacts within 1.17 times their covalent radii and 0.7 Å of both atoms' shortest: Ga–Pb 2.6 per nm² at 2.77 Å, La–Se 13.2 per nm² at 3.01–3.23 Å", "structure": {"cell_A": [[4.345, 0.0, 0.0], [0.0, 8.69, 0.0], [0.0, 0.0, 50.4]], "symbols": "Pb Se Pb Se Pb Se Pb Se Pb Se Pb Se Pb Se Pb Se Pb Se Pb Se Pb Se Pb Se Pb Se Pb Se Pb Se Pb Se Ga Ga La Ga Ga La Ga Ga La Ga Ga La Ga Ga La Ga Ga La Ga Ga La", "substrate_atoms": 32, "positions_from_the_learned_potential_A": [[2.17, 2.17, 7.22], [4.34, 8.68, 7.2], [4.34, 8.69, 10.1], [2.17, 2.17, 10.11], [2.17, 2.17, 13.31], [0.0, 0.0, 13.31], [0.0, 0.0, 16.38], [2.17, 2.17, 16.38], [2.17, 2.17, 19.46], [0.0, 0.0, 19.46], [0.0, 0.0, 22.53], [2.17, 2.17, 22.53], [2.15, 2.21, 25.47], [4.34, 8.63, 25.58], [4.2, 1.95, 28.04], [3.91, 3.85, 30.29], [2.17, 6.52, 7.22], [4.34, 4.34, 7.2], [4.34, 4.34, 10.1], [2.17, 6.51, 10.11], [2.17, 6.52, 13.31], [0.0, 4.35, 13.31], [0.0, 4.35, 16.38], [2.17, 6.52, 16.38], [2.17, 6.52, 19.46], [0.0, 4.35, 19.46], [0.0, 4.35, 22.53], [2.17, 6.52, 22.53], [2.17, 6.52, 25.53], [4.33, 4.32, 25.59], [1.73, 5.98, 29.83], [3.9, 8.55, 30.03], [3.95, 2.21, 43.2], [1.77, 1.03, 42.67], [1.77, 4.11, 42.52], [1.77, 7.34, 41.69], [3.94, 6.21, 41.13], [3.95, 0.61, 40.51], [3.94, 3.85, 40.23], [1.77, 2.9, 39.36], [1.78, 6.09, 38.69], [1.77, 0.69, 38.11], [3.94, 8.33, 37.48], [3.94, 2.91, 36.85], [3.94, 6.08, 36.33], [1.76, 5.16, 35.45], [1.77, 8.43, 35.06], [1.76, 2.94, 34.24], [3.94, 1.75, 33.87], [3.94, 4.94, 33.04], [3.94, 8.24, 32.65], [1.76, 6.93, 32.51], [1.75, 1.76, 31.16]], "relaxed_positions_A": [[2.17, 2.17, 7.22], [4.34, 8.68, 7.2], [4.34, 8.69, 10.1], [2.17, 2.17, 10.11], [2.17, 2.17, 13.31], [0.0, 0.0, 13.31], [0.0, 0.0, 16.38], [2.17, 2.17, 16.38], [2.17, 2.17, 19.46], [0.0, 0.0, 19.46], [0.0, 0.0, 22.53], [2.17, 2.17, 22.53], [2.06, 2.24, 25.43], [4.33, 8.72, 25.54], [4.12, 2.01, 28.02], [3.96, 3.84, 30.33], [2.17, 6.52, 7.22], [4.34, 4.34, 7.2], [4.34, 4.34, 10.1], [2.17, 6.51, 10.11], [2.17, 6.52, 13.31], [0.0, 4.35, 13.31], [0.0, 4.35, 16.38], [2.17, 6.52, 16.38], [2.17, 6.52, 19.46], [0.0, 4.35, 19.46], [0.0, 4.35, 22.53], [2.17, 6.52, 22.53], [2.11, 6.54, 25.52], [4.32, 4.42, 25.52], [1.79, 6.06, 29.79], [3.97, 8.61, 29.86], [3.96, 1.96, 43.4], [1.78, 0.77, 42.88], [1.78, 3.86, 42.73], [1.78, 7.09, 41.9], [3.95, 5.96, 41.34], [3.96, 0.36, 40.71], [3.95, 3.59, 40.44], [1.78, 2.64, 39.56], [1.79, 5.83, 38.9], [1.78, 0.44, 38.32], [3.95, 8.07, 37.69], [3.95, 2.66, 37.05], [3.96, 6.01, 36.3], [1.78, 4.85, 35.83], [1.78, 8.25, 35.17], [1.78, 2.82, 34.37], [3.96, 1.68, 33.92], [3.96, 4.93, 33.15], [3.96, 8.19, 32.8], [1.79, 6.98, 32.41], [1.8, 1.63, 31.22]], "largest_force_eV_per_A": 0.037}, "notes_on_the_results": {"warnings": ["Spin–orbit coupling may close or invert PbSe's gap, so its edges may be out by a few tenths of an eV.", "The Fermi level has reached r²SCAN's own conduction band, whose carriers hold it back, so the barriers are less sure. The edges are read just behind the relaxed atoms.", "The joined cell has rearranged, moving an atom of Se in PbSe by 3.0 Å, and another search could end elsewhere.", "The comparison with measurements had no search of the whole zone, and took every spin–orbit shift from r²SCAN, so it doesn't test how the edges of PbSe are found here."], "why_null": "Values of electron_barrier_eV, hole_barrier_eV, interface_dipole_eV and other_endings that aren't known to be sound are left out."}, "run_times": ["structure search with the learned potential PET-MAD and D3 (53 atoms): 126 s on 16 vCPUs (AMD EPYC).", "r²SCAN+rVV10 potentials and edges of a bulk crystal in our DFT code (2 atoms): 4 s on 16 vCPUs (AMD EPYC).", "HSE06 band edges of a bulk crystal in our DFT code (2 atoms): 6 s on 16 vCPUs (AMD EPYC).", "r²SCAN+rVV10 relaxation of a slab in our DFT code, 5 runs (21 to 53 atoms): 19 to 258 s each on 16 vCPUs (AMD EPYC, Intel Xeon).", "r²SCAN+rVV10 single point of a slab in our DFT code, 5 runs (21 to 53 atoms): 28 to 224 s each on 16 vCPUs (AMD EPYC, Intel Xeon).", "HSE06 band edges of PbSe, at listed points and over the zone, in our DFT code (2 atoms): 9 s on 16 vCPUs (Intel Xeon).", "HSE06 band edges of PbSe over the zone, without and with spin–orbit coupling, each started from r²SCAN, in our DFT code (2 atoms): 41 s on 16 vCPUs (Intel Xeon)."]}